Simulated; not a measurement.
{"material": "P6/mmm LaZn₅(10-10) on Pmc2₁ AlInN₂(010) [wurtzite (10-10)]", "family": "metals on semiconductors and insulators", "design": {"substrate": "AlInN2", "film": "LaZn5", "fit": 1}, "method": "One abrupt interface between two stoichiometric slabs in vacuum, at 0 K, with the film strained to the substrate. Indices are on the axes of each space group's standard setting. Each crystal was relaxed beforehand in r²SCAN+rVV10 in VASP. The learned potential PET-MAD ranked its faces and endings, and with D3 chose the arrangement, and but for magnetic metals and some other magnets set the film's thinning and inner displacements and each slab's far face, which DFT holds as they are. r²SCAN+rVV10 in our DFT code (PAW, 480 eV, dipole correction) relaxed up to 6 Å on each side of the interface, and the same atoms of each slab alone, for up to three pairs of endings. The values are those of the pair with the highest work of separation less the cost of its two cuts, which is the potential's less what the bare slabs gain in DFT. Band edges are those of the unstrained bulk crystals in HSE06, plus any spin–orbit shift from r²SCAN in VASP, lined up by the atoms' potentials in each slab's middle, and followed to the interface along any field there.", "check_against_measurements": {"summary": "The barriers were compared with published measurements on 249 pairs, whatever face was measured and with a pair's two barriers related by its measured gap, and were 0.45 eV off for electrons and 0.53 for holes (root mean square), with the largest misses on wide gaps. Their differences between two substrates under one metal beat predicting none, though for electrons only narrowly without the gaps of over 5 eV, but those between two metals on one substrate didn't: they were 0.44 eV off against 0.38, though 70% of those measured at 0.2 eV or more had the right sign. The works were compared with those of 62 pairs, mostly from liquid drops on ceramics or glass and then raised by 28% (the median by which the solid metals' calculated surface energies exceed their liquids' measured surface tensions), and were 0.76 J/m² too high on average, most of all on nitrides, SiC and diamond, and their differences were worse than predicting none (1.04 against 0.54 J/m²). The dipole is unchecked. Where two metals' barriers were calculated to differ by 0.65 eV or more, the measured difference was typically a third of that, so a ranking of metals is the calculation's, and may not hold in real contacts. The 25 electron barriers that were calculated at 0.6 eV or less, with 1.5 eV or more for holes, were 0.5 eV too low on average. About a fifth of the library was added after this comparison: most of its magnets, ordered alloys and semimetals, every crystal of over 24 atoms, and those with Pr, Nd or a noble gas. Eleven electron barriers with those metals, seven of them Cr's, were then 0.77 eV off, or 0.43 without Cr on BN, which was 2.2 eV too low. Three more were stopped unfinished.", "properties": {"electron barrier": {"bar": "missed, with an error in a change of substrate of 0.63 eV, against a bar of 0.40 and 1.31 for predicting no change", "least_change_taken_as_resolved": "0.65 eV"}, "hole barrier": {"bar": "missed, with an error in a change of substrate of 0.80 eV, against a bar of 0.40 and 1.71 for predicting no change", "least_change_taken_as_resolved": "0.8 eV"}}, "failed": {"a barrier's change between two metals on one substrate": "an error of 0.44 eV, against a bar of 0.40 and 0.38 for predicting no change", "work of separation": "an error in a change of 1.04 J/m², against a bar of 0.45 and 0.54 for predicting no change"}}, "known_limit": "Against measurements of liquid metals on crystals with a gap, this method's works of separation did worse than predicting no change. They are those of ideal, clean faces, and can be many times the measured ones, above all on diamond, SiC and nitrides.", "warnings": ["Under this face, AlInN₂'s ordered cell has planes with unlike shares of In and Al, where a random alloy's are alike. So its bare levels and the values belong to this ordering and ending, and needn't be the alloy's.", "AlInN₂ is a small ordered cell, which stands for a crystal whose mixed atoms are usually disordered. Its gap and band edges may differ from a random one's by a few tenths of an eV.", "Nothing tests how far the two crystals would react in time, or whether this interface could be grown. Other faces, endings or oxygen contents can give very different values."], "substrate": {"formula": "AlInN2", "space_group": "Pmc2_1", "lattice_lengths_A": [3.288, 5.762, 5.368], "face": "(010)", "cells_in_the_ending": 1, "outer_planes_before_relaxing": "InN, AlN at 1.0 Å, AlN at 2.7 Å", "on_the_relaxed_bare_face": "each element's outermost atom lies at a depth of 0.0 Å for N, 0.1 Å for In and 0.8 Å for Al", "hse06_gap_eV": 2.51, "r2scan_rvv10_gap_without_spin_orbit_coupling_eV": 1.75, "spin_orbit_coupling_included": true, "bare_ionisation_energy_eV": 6.04, "bare_electron_affinity_eV": 3.53}, "film": {"formula": "LaZn5", "space_group": "P6/mmm", "lattice_lengths_A": [5.41, 5.41, 4.183], "face": "(10-10)", "cells_in_the_ending": 1, "outer_planes_before_relaxing": "LaZn, Zn at 1.6 Å, Zn₂ at 2.3 Å", "on_the_relaxed_bare_face": "each element's outermost atom lies at a depth of 0.0 Å for La and 0.0 Å for Zn", "note": "The lattice lengths are the unstrained crystal's, and the bare levels the strained film's.", "bare_work_function_eV": 3.05}, "fit": "3 cells of LaZn₅(10-10) on 4 of AlInN₂(010), with [1-210] along [001], in 70.6 Å² and 182 atoms; the film is strained by +4.8% and −0.8% in the plane and −1.6% along its normal", "values": {"electron_barrier_eV": 0.7, "hole_barrier_eV": 1.81, "work_of_separation_J_per_m2": 2.75, "shortest_distance_across_A": 2.3, "interface_dipole_eV": -1.17}, "standard_errors": {}, "definitions": {"electron_barrier_eV": "The substrate's conduction edge less the Fermi level.", "hole_barrier_eV": "The Fermi level less the substrate's valence edge.", "work_of_separation_J_per_m2": "The energy to part the interface into two relaxed slabs, with the film still strained.", "shortest_distance_across_A": "The shortest distance between an atom of the substrate and one of the film.", "interface_dipole_eV": "How far joining raises the film's levels against the substrate's, from where a common vacuum level puts them."}, "search": ["the learned potential PET-MAD, with D3's dispersion, relaxed 30 placings of 3 pairs of endings, and has a work of separation of 2.94 J/m² for this one", "AlInN₂ ends, before relaxing and in one cell of its face, in InN, AlN at 1.0 Å, AlN at 2.7 Å", "LaZn₅ ends, before relaxing and in one cell of its face, in LaZn, Zn at 1.6 Å, Zn₂ at 2.3 Å", "AlInN₂'s indices are on its ordered cell's axes, and its (010) is the (10-10) face of its parent wurtzite"], "other_endings": ["in the same DFT with LaZn₅ ending in Zn, Zn₂ at 0.8 Å, Zn at 1.6 Å, which ranks 0.43 J/m² behind: electron barrier 0.92 eV, hole barrier 1.59 eV, dipole −0.29 eV and work of separation 2.28 J/m², with a bare work function of 4.15 eV for LaZn₅ and Zn–N nearest across (its joined cell's furthest atom, of Zn, moved 0.74 Å)", "in the same DFT with LaZn₅ ending in Zn, LaZn at 1.6 Å, which ranks 0.66 J/m² behind: electron barrier 0.90 eV, hole barrier 1.62 eV, dipole −0.28 eV and work of separation 2.24 J/m², with a bare work function of 4.14 eV for LaZn₅ and Zn–N nearest across (its joined cell's furthest atom, of Zn, moved 1.25 Å; less sure, for a rearranged joined cell)"], "bonding": "shortest distance across 2.30 Å (La–N, the film's atom first); contacts within 1.17 times their covalent radii and 0.7 Å of both atoms' shortest: La–N 5.7 per nm² at 2.30–2.49 Å, Zn–In 5.7 per nm² at 2.61–2.86 Å, La–Al 1.4 per nm² at 2.97 Å", "structure": {"cell_A": [[0.0, 5.368, 0.0], [-13.152, 0.0, 0.0], [0.0, 0.0, 50.4]], "symbols": "In N Al N N Al N In In N Al N N Al N In In N Al N N Al N In In N Al N N Al N In In N Al N N Al N In In N Al N N Al N In In N Al N N Al N In In N Al N N Al N In In N Al N N Al N In In N Al N N Al N In In N Al N N Al N In In N Al N N Al N In In N Al N N Al N In In N Al N N Al N In In N Al N N Al N In In N Al N N Al N In Zn Zn Zn Zn La Zn Zn Zn Zn Zn La Zn Zn Zn Zn Zn La Zn Zn Zn Zn Zn La Zn Zn Zn Zn Zn La Zn Zn Zn Zn Zn La Zn Zn Zn Zn Zn La Zn Zn Zn Zn Zn La Zn Zn Zn Zn Zn La Zn", "substrate_atoms": 128, "positions_from_the_learned_potential_A": [[-9.87, 5.17, 7.71], [-9.86, 3.13, 7.55], [-8.22, 2.66, 8.33], [-8.22, 0.78, 8.57], [-8.22, 3.48, 10.1], [-8.22, 5.35, 10.31], [-9.86, 0.51, 11.13], [-9.87, 2.69, 11.19], [-9.86, 5.36, 13.22], [-9.86, 3.18, 13.3], [-8.22, 2.67, 14.17], [-8.22, 0.8, 14.32], [-8.22, 3.48, 15.86], [-8.22, 5.36, 16.01], [-9.86, 0.5, 16.88], [-9.86, 2.68, 16.96], [-9.86, 5.36, 18.98], [-9.86, 3.18, 19.06], [-8.22, 2.67, 19.93], [-8.22, 0.8, 20.08], [-8.22, 3.48, 21.62], [-8.22, 5.36, 21.78], [-9.86, 0.5, 22.64], [-9.86, 2.68, 22.72], [-9.86, 0.0, 24.74], [-9.87, 3.19, 24.82], [-8.22, 2.68, 25.68], [-8.22, 0.81, 25.85], [-8.21, 3.52, 27.36], [-8.22, 0.03, 27.56], [-9.91, 0.52, 28.44], [-9.83, 2.78, 28.56], [-6.58, 5.17, 7.71], [-6.58, 3.13, 7.55], [-4.93, 2.66, 8.33], [-4.93, 0.78, 8.57], [-4.93, 3.48, 10.1], [-4.93, 5.35, 10.31], [-6.58, 0.51, 11.13], [-6.58, 2.69, 11.19], [-6.58, 5.36, 13.22], [-6.58, 3.18, 13.3], [-4.93, 2.67, 14.17], [-4.93, 0.8, 14.32], [-4.93, 3.48, 15.86], [-4.93, 5.36, 16.01], [-6.58, 0.5, 16.88], [-6.58, 2.68, 16.96], [-6.58, 5.36, 18.98], [-6.58, 3.18, 19.06], [-4.93, 2.67, 19.93], [-4.93, 0.8, 20.08], [-4.93, 3.48, 21.62], [-4.93, 5.36, 21.78], [-6.58, 0.5, 22.64], [-6.58, 2.68, 22.72], [-6.58, 0.0, 24.74], [-6.57, 3.19, 24.82], [-4.93, 2.67, 25.69], [-4.92, 0.79, 25.83], [-4.93, 3.48, 27.39], [-4.87, 0.0, 27.52], [-6.53, 0.52, 28.44], [-6.6, 2.78, 28.56], [-3.29, 5.17, 7.71], [-3.29, 3.13, 7.55], [-1.64, 2.66, 8.33], [-1.65, 0.78, 8.57], [-1.65, 3.48, 10.1], [-1.64, 5.35, 10.31], [-3.29, 0.51, 11.13], [-3.29, 2.69, 11.19], [-3.29, 5.36, 13.22], [-3.29, 3.18, 13.3], [-1.64, 2.67, 14.17], [-1.64, 0.8, 14.32], [-1.64, 3.48, 15.86], [-1.64, 5.36, 16.01], [-3.29, 0.5, 16.88], [-3.29, 2.68, 16.96], [-3.29, 5.36, 18.98], [-3.29, 3.18, 19.06], [-1.64, 2.67, 19.93], [-1.64, 0.8, 20.08], [-1.64, 3.48, 21.62], [-1.64, 5.36, 21.78], [-3.29, 0.5, 22.64], [-3.29, 2.68, 22.72], [-3.3, 5.35, 24.71], [-3.29, 3.18, 24.82], [-1.64, 2.65, 25.67], [-1.64, 0.77, 25.78], [-1.64, 3.45, 27.37], [-1.64, 5.33, 27.43], [-3.22, 0.46, 28.48], [-3.3, 2.73, 28.55], [-0.0, 5.17, 7.71], [-0.0, 3.13, 7.55], [-11.51, 2.66, 8.33], [-11.51, 0.78, 8.57], [-11.51, 3.48, 10.1], [-11.51, 5.35, 10.31], [-0.0, 0.51, 11.13], [-0.0, 2.69, 11.19], [0.0, 5.36, 13.22], [0.0, 3.18, 13.3], [-11.51, 2.67, 14.17], [-11.51, 0.8, 14.32], [-11.51, 3.48, 15.86], [-11.51, 5.36, 16.01], [0.0, 0.5, 16.88], [0.0, 2.68, 16.96], [0.0, 5.36, 18.98], [0.0, 3.18, 19.06], [-11.51, 2.67, 19.93], [-11.51, 0.8, 20.08], [-11.51, 3.48, 21.62], [-11.51, 5.36, 21.78], [0.0, 0.5, 22.64], [0.0, 2.68, 22.72], [-13.14, 5.35, 24.71], [-13.15, 3.18, 24.82], [-11.5, 2.67, 25.68], [-11.52, 0.79, 25.83], [-11.51, 3.48, 27.39], [-11.57, 5.37, 27.51], [-0.06, 0.45, 28.48], [-13.14, 2.72, 28.55], [-1.66, 0.31, 42.85], [-3.85, 1.59, 42.08], [-3.85, 4.4, 42.07], [-1.66, 2.99, 41.83], [-1.65, 0.31, 39.93], [-3.84, 2.99, 39.93], [-1.65, 3.0, 38.4], [-3.84, 4.34, 37.67], [-3.84, 1.66, 37.67], [-1.65, 0.31, 36.9], [-1.65, 3.0, 35.41], [-3.84, 0.32, 35.39], [-1.66, 0.31, 33.8], [-3.84, 1.63, 33.16], [-3.85, 4.36, 33.17], [-1.65, 2.98, 32.4], [-1.65, 0.31, 30.39], [-3.8, 3.03, 31.08], [-6.05, 0.31, 42.85], [-8.24, 1.59, 42.08], [-8.23, 4.4, 42.07], [-6.04, 2.99, 41.83], [-6.04, 0.31, 39.93], [-8.23, 2.99, 39.93], [-6.04, 3.0, 38.4], [-8.23, 4.34, 37.67], [-8.23, 1.66, 37.67], [-6.04, 0.31, 36.9], [-6.06, 3.0, 35.38], [-8.23, 0.32, 35.36], [-6.06, 0.31, 33.86], [-8.23, 1.62, 33.03], [-8.23, 4.37, 33.05], [-6.05, 2.97, 32.33], [-5.93, 0.3, 30.65], [-8.23, 3.05, 30.88], [-10.43, 0.31, 42.85], [-12.62, 1.59, 42.08], [-12.62, 4.4, 42.07], [-10.43, 2.99, 41.83], [-10.42, 0.31, 39.93], [-12.61, 2.99, 39.93], [-10.42, 3.0, 38.4], [-12.61, 4.34, 37.67], [-12.61, 1.66, 37.67], [-10.42, 0.31, 36.9], [-10.4, 3.0, 35.38], [-12.62, 0.32, 35.39], [-10.41, 0.31, 33.85], [-12.62, 1.64, 33.17], [-12.62, 4.36, 33.17], [-10.41, 2.98, 32.33], [-10.54, 0.3, 30.63], [-12.66, 3.03, 31.08]], "relaxed_positions_A": [[-9.87, 5.17, 7.71], [-9.86, 3.13, 7.55], [-8.22, 2.66, 8.33], [-8.22, 0.78, 8.57], [-8.22, 3.48, 10.1], [-8.22, 5.35, 10.31], [-9.86, 0.51, 11.13], [-9.87, 2.69, 11.19], [-9.86, 5.36, 13.22], [-9.86, 3.18, 13.3], [-8.22, 2.67, 14.17], [-8.22, 0.8, 14.32], [-8.22, 3.48, 15.86], [-8.22, 5.36, 16.01], [-9.86, 0.5, 16.88], [-9.86, 2.68, 16.96], [-9.86, 5.36, 18.98], [-9.86, 3.18, 19.06], [-8.22, 2.67, 19.93], [-8.22, 0.8, 20.08], [-8.22, 3.48, 21.62], [-8.22, 5.36, 21.78], [-9.86, 0.5, 22.64], [-9.86, 2.68, 22.72], [-9.86, 0.0, 24.76], [-9.87, 3.19, 24.82], [-8.22, 2.69, 25.68], [-8.22, 0.82, 25.86], [-8.22, 3.52, 27.35], [-8.22, 0.03, 27.57], [-9.91, 0.52, 28.45], [-9.83, 2.78, 28.57], [-6.58, 5.17, 7.71], [-6.58, 3.13, 7.55], [-4.93, 2.66, 8.33], [-4.93, 0.78, 8.57], [-4.93, 3.48, 10.1], [-4.93, 5.35, 10.31], [-6.58, 0.51, 11.13], [-6.58, 2.69, 11.19], [-6.58, 5.36, 13.22], [-6.58, 3.18, 13.3], [-4.93, 2.67, 14.17], [-4.93, 0.8, 14.32], [-4.93, 3.48, 15.86], [-4.93, 5.36, 16.01], [-6.58, 0.5, 16.88], [-6.58, 2.68, 16.96], [-6.58, 5.36, 18.98], [-6.58, 3.18, 19.06], [-4.93, 2.67, 19.93], [-4.93, 0.8, 20.08], [-4.93, 3.48, 21.62], [-4.93, 5.36, 21.78], [-6.58, 0.5, 22.64], [-6.58, 2.68, 22.72], [-6.58, 0.0, 24.76], [-6.57, 3.19, 24.82], [-4.94, 2.68, 25.7], [-4.92, 0.8, 25.84], [-4.94, 3.49, 27.39], [-4.87, 0.01, 27.54], [-6.53, 0.52, 28.45], [-6.61, 2.78, 28.57], [-3.29, 5.17, 7.71], [-3.29, 3.13, 7.55], [-1.64, 2.66, 8.33], [-1.65, 0.78, 8.57], [-1.65, 3.48, 10.1], [-1.64, 5.35, 10.31], [-3.29, 0.51, 11.13], [-3.29, 2.69, 11.19], [-3.29, 5.36, 13.22], [-3.29, 3.18, 13.3], [-1.64, 2.67, 14.17], [-1.64, 0.8, 14.32], [-1.64, 3.48, 15.86], [-1.64, 5.36, 16.01], [-3.29, 0.5, 16.88], [-3.29, 2.68, 16.96], [-3.29, 5.36, 18.98], [-3.29, 3.18, 19.06], [-1.64, 2.67, 19.93], [-1.64, 0.8, 20.08], [-1.64, 3.48, 21.62], [-1.64, 5.36, 21.78], [-3.29, 0.5, 22.64], [-3.29, 2.68, 22.72], [-3.31, 5.36, 24.72], [-3.29, 3.18, 24.83], [-1.64, 2.67, 25.67], [-1.64, 0.79, 25.77], [-1.64, 3.46, 27.37], [-1.64, 5.34, 27.42], [-3.21, 0.47, 28.46], [-3.3, 2.72, 28.54], [-0.0, 5.17, 7.71], [-0.0, 3.13, 7.55], [-11.51, 2.66, 8.33], [-11.51, 0.78, 8.57], [-11.51, 3.48, 10.1], [-11.51, 5.35, 10.31], [-0.0, 0.51, 11.13], [-0.0, 2.69, 11.19], [0.0, 5.36, 13.22], [0.0, 3.18, 13.3], [-11.51, 2.67, 14.17], [-11.51, 0.8, 14.32], [-11.51, 3.48, 15.86], [-11.51, 5.36, 16.01], [0.0, 0.5, 16.88], [0.0, 2.68, 16.96], [0.0, 5.36, 18.98], [0.0, 3.18, 19.06], [-11.51, 2.67, 19.93], [-11.51, 0.8, 20.08], [-11.51, 3.48, 21.62], [-11.51, 5.36, 21.78], [0.0, 0.5, 22.64], [0.0, 2.68, 22.72], [-13.13, 5.36, 24.72], [-13.15, 3.18, 24.83], [-11.5, 2.68, 25.7], [-11.52, 0.8, 25.84], [-11.5, 3.49, 27.39], [-11.57, 5.37, 27.54], [-0.07, 0.47, 28.46], [-13.14, 2.72, 28.54], [-1.67, 0.3, 43.02], [-3.85, 1.58, 42.25], [-3.85, 4.39, 42.25], [-1.66, 2.99, 42.0], [-1.65, 0.3, 40.1], [-3.85, 2.99, 40.1], [-1.66, 2.99, 38.58], [-3.85, 4.33, 37.84], [-3.85, 1.65, 37.84], [-1.65, 0.31, 37.07], [-1.66, 2.99, 35.49], [-3.84, 0.31, 35.48], [-1.66, 0.31, 33.81], [-3.87, 1.62, 33.2], [-3.87, 4.35, 33.2], [-1.66, 2.95, 32.4], [-1.65, 0.28, 30.38], [-3.86, 3.02, 31.07], [-6.05, 0.3, 43.02], [-8.24, 1.58, 42.25], [-8.24, 4.39, 42.25], [-6.05, 2.99, 42.0], [-6.04, 0.3, 40.1], [-8.23, 2.99, 40.1], [-6.04, 2.99, 38.58], [-8.23, 4.33, 37.84], [-8.23, 1.65, 37.84], [-6.04, 0.31, 37.07], [-6.06, 2.99, 35.53], [-8.23, 0.31, 35.46], [-6.04, 0.31, 33.96], [-8.23, 1.63, 33.13], [-8.23, 4.33, 33.14], [-6.05, 2.96, 32.44], [-6.06, 0.28, 30.69], [-8.23, 3.02, 30.92], [-10.43, 0.3, 43.02], [-12.62, 1.58, 42.25], [-12.62, 4.39, 42.25], [-10.43, 2.99, 42.0], [-10.42, 0.3, 40.1], [-12.62, 2.99, 40.1], [-10.42, 2.99, 38.58], [-12.62, 4.33, 37.84], [-12.62, 1.65, 37.84], [-10.42, 0.31, 37.07], [-10.4, 2.99, 35.53], [-12.63, 0.31, 35.48], [-10.42, 0.31, 33.96], [-12.59, 1.62, 33.2], [-12.59, 4.35, 33.2], [-10.42, 2.96, 32.43], [-10.4, 0.28, 30.69], [-12.61, 3.02, 31.08]], "largest_force_eV_per_A": 0.04}, "run_times": ["structure search with the learned potential PET-MAD and D3 (182 atoms): 343 s on 16 vCPUs (AMD EPYC).", "r²SCAN+rVV10 potentials and edges of a bulk crystal in our DFT code (8 atoms): 5 s on 16 vCPUs (AMD EPYC).", "HSE06 band edges of a bulk crystal in our DFT code (8 atoms): 9 s on 16 vCPUs (AMD EPYC).", "r²SCAN+rVV10 relaxation of a slab in our DFT code, 7 runs (54 to 182 atoms): 61 to 922 s each on 16 vCPUs (AMD EPYC, Intel Xeon).", "r²SCAN+rVV10 single point of a slab in our DFT code, 3 runs (182 atoms): 229 to 402 s each on 60 vCPUs (AMD EPYC, Intel Xeon).", "r²SCAN+rVV10 single point of a slab in our DFT code, 4 runs (54 to 128 atoms): 46 to 161 s each on 16 vCPUs (AMD EPYC)."]}